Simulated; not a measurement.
{"material": "Pm-3m TmMg(110) on P2/c LuTaO₄(010)", "family": "metals on semiconductors and insulators", "design": {"substrate": "LuTaO4", "film": "TmMg", "fit": 1}, "method": "One abrupt interface between two stoichiometric slabs in vacuum, at 0 K, with the film strained to the substrate. Each crystal was relaxed beforehand in r²SCAN+rVV10 in VASP. The learned potential PET-MAD ranked its faces and endings, and with D3 chose the arrangement, and but for a ferromagnet set the film's thinning and inner displacements and each slab's far face, which DFT holds as they are. r²SCAN+rVV10 in our DFT code (PAW, 480 eV, dipole correction) relaxed up to 6 Å on each side of the interface, and the same atoms of each slab alone, for up to three pairs of endings. The values are those of the pair with the highest work of separation less what its two cuts cost in the potential. Band edges are those of the unstrained bulk crystals in HSE06, plus any spin–orbit shift from r²SCAN in VASP, lined up by the atoms' potentials in each slab's middle, and followed to the interface along any field there.", "check_against_measurements": {"summary": "The barriers were compared with published measurements on 249 pairs, whatever face was measured and with a pair's two barriers related by its measured gap, and were 0.45 eV off for electrons and 0.53 for holes (root mean square), with the largest misses on wide gaps. Their differences between two substrates under one metal beat predicting none, though for electrons only narrowly without the gaps of over 5 eV, but those between two metals on one substrate didn't: they were 0.44 eV off against 0.38, though 70% of those measured at 0.2 eV or more had the right sign. The works were compared with those of 62 pairs, mostly from liquid drops on ceramics or glass and then raised by 28% (the median by which the solid metals' calculated surface energies exceed their liquids' measured surface tensions), and were 0.76 J/m² too high on average, most of all on nitrides, SiC and diamond, and their differences were worse than predicting none (1.04 against 0.54 J/m²). The dipole is unchecked. Where two metals' barriers were calculated to differ by 0.65 eV or more, the measured difference was typically a third of that, so a ranking of metals is the calculation's, and may not hold in real contacts. The 25 electron barriers that were calculated at 0.6 eV or less, with 1.5 eV or more for holes, were 0.5 eV too low on average. About a fifth of the library was added after this comparison: most of its magnets, ordered alloys and semimetals, every crystal of over 24 atoms, and those with Pr, Nd or a noble gas. Eleven electron barriers with those metals, seven of them Cr's, were then 0.77 eV off, or 0.43 without Cr on BN, which was 2.2 eV too low. Three more were stopped unfinished.", "properties": {"electron barrier": {"bar": "missed, with an error in a change of substrate of 0.63 eV, against a bar of 0.40 and 1.31 for predicting no change", "least_change_taken_as_resolved": "0.65 eV"}, "hole barrier": {"bar": "missed, with an error in a change of substrate of 0.80 eV, against a bar of 0.40 and 1.71 for predicting no change", "least_change_taken_as_resolved": "0.8 eV"}}, "failed": {"a barrier's change between two metals on one substrate": "an error of 0.44 eV, against a bar of 0.40 and 0.38 for predicting no change", "work of separation": "an error in a change of 1.04 J/m², against a bar of 0.45 and 0.54 for predicting no change"}}, "known_limit": "Against measurements of liquid metals on crystals with a gap, this method's works of separation did worse than predicting no change. They are those of ideal, clean faces, and can be many times the measured ones, above all on diamond, SiC and nitrides. Where our DFT code holds a lanthanide's 4f shell in the core, it uses pslibrary's PAW files with an added f projector. That projector was set by agreement with VASP, so a repeat in VASP isn't wholly independent.", "warnings": ["Nothing tests whether the two crystals would react, or whether this interface could be grown. Other faces, endings or oxygen contents can give very different values."], "caution": "Some of these results are doubtful; see the notes after them.", "substrate": {"formula": "LuTaO4", "space_group": "P2/c", "lattice_lengths_A": [5.021, 5.373, 5.188], "face": "(010)", "cells_in_the_ending": 1, "outer_planes_before_relaxing": "O₂, Lu at 0.8 Å, Ta at 1.2 Å, O₂ at 1.9 Å", "hse06_gap_eV": 5.71, "spin_orbit_coupling_included": true, "bare_ionisation_energy_eV": 8.83, "bare_electron_affinity_eV": 3.13}, "film": {"formula": "TmMg", "space_group": "Pm-3m", "lattice_lengths_A": [3.736, 3.736, 3.736], "face": "(110)", "cells_in_the_ending": 1, "outer_planes_before_relaxing": "TmMg, TmMg at 2.6 Å", "bare_work_function_eV": 3.87}, "fit": "4 cells of TmMg(110) on 3 of LuTaO₄(010), with [001] along [10-1], in 77.7 Å² and 184 atoms; the film is strained by +2.0% and −3.4% in the plane and −0.4% along its normal", "values": {"electron_barrier_eV": 0.65, "hole_barrier_eV": 5.06, "work_of_separation_J_per_m2": 1.27, "shortest_distance_across_A": 2.1, "interface_dipole_eV": 0.09}, "standard_errors": {}, "definitions": {"electron_barrier_eV": "The substrate's conduction edge less the Fermi level.", "hole_barrier_eV": "The Fermi level less the substrate's valence edge.", "work_of_separation_J_per_m2": "The energy to part the interface into two relaxed slabs, with the film still strained.", "shortest_distance_across_A": "The shortest distance between an atom of the substrate and one of the film.", "interface_dipole_eV": "How far joining raises the film's levels against the substrate's, from where a common vacuum level puts them."}, "search": ["the learned potential PET-MAD, with D3's dispersion, relaxed 32 placings, and has a work of separation of 1.26 J/m² for this one", "LuTaO₄ ends, before relaxing and in one cell of its face, in O₂, Lu at 0.8 Å, Ta at 1.2 Å, O₂ at 1.9 Å", "TmMg ends, before relaxing and in one cell of its face, in TmMg, TmMg at 2.6 Å", "the potential has no spin, and was given Y in place of Tm"], "other_endings": [], "bonding": "shortest distance across 2.10 Å (Mg–O, the film's atom first); contacts within 1.17 times their covalent radii and 0.7 Å of both atoms' shortest: Mg–O 5.1 per nm² at 2.10–2.32 Å, Tm–O 10.3 per nm² at 2.20–2.46 Å", "structure": {"cell_A": [[5.549, 5.161, 0.0], [-9.513, 5.161, 0.0], [0.0, 0.0, 48.0]], "symbols": "O O Lu Ta O O O O Ta Lu O O O O Lu Ta O O O O Ta Lu O O O O Lu Ta O O O O Ta Lu O O O O Lu Ta O O O O Ta Lu O O O O Lu Ta O O O O Ta Lu O O O O Lu Ta O O O O Ta Lu O O O O Lu Ta O O O O Ta Lu O O O O Lu Ta O O O O Ta Lu O O O O Lu Ta O O O O Ta Lu O O O O Lu Ta O O O O Ta Lu O O O O Lu Ta O O O O Ta Lu O O O O Lu Ta O O O O Ta Lu O O Tm Mg Tm Mg Tm Mg Tm Mg Tm Mg Tm Mg Tm Mg Tm Mg Tm Mg Tm Mg Tm Mg Tm Mg Tm Mg Tm Mg Tm Mg Tm Mg Tm Mg Tm Mg Tm Mg Tm Mg", "substrate_atoms": 144, "positions_from_the_learned_potential_A": [[-2.84, 7.56, 7.41], [-0.86, 5.35, 7.41], [-4.1, 9.03, 8.37], [-1.85, 6.45, 8.5], [-8.21, 5.21, 9.26], [-0.52, 7.69, 9.26], [-0.81, 5.13, 10.07], [-2.9, 7.77, 10.07], [-1.59, 9.03, 10.76], [0.66, 6.45, 11.12], [-0.42, 8.2, 11.95], [-8.3, 4.71, 11.94], [-3.04, 7.27, 12.83], [-0.66, 5.63, 12.83], [-4.1, 9.03, 13.64], [-1.85, 6.45, 14.02], [-8.18, 5.16, 14.73], [-0.54, 7.74, 14.73], [-0.8, 5.16, 15.45], [-2.9, 7.74, 15.45], [-7.13, 3.87, 16.16], [0.66, 6.45, 16.54], [-0.4, 8.21, 17.35], [-8.33, 4.69, 17.35], [-3.04, 7.27, 18.21], [-0.66, 5.63, 18.21], [-4.1, 9.03, 19.02], [-1.85, 6.45, 19.39], [-8.18, 5.16, 20.11], [-0.54, 7.74, 20.11], [-0.8, 5.16, 20.82], [-2.9, 7.74, 20.82], [-7.13, 3.87, 21.53], [0.66, 6.45, 21.91], [-0.4, 8.21, 22.72], [-8.33, 4.69, 22.72], [-3.02, 7.28, 23.58], [-0.66, 5.63, 23.62], [-4.1, 9.03, 24.37], [-1.85, 6.47, 24.75], [-8.18, 5.12, 25.6], [-0.55, 7.74, 25.55], [-0.79, 5.13, 26.23], [-2.91, 7.76, 26.2], [-1.61, 8.98, 27.03], [0.66, 6.45, 27.1], [-5.71, 3.14, 28.17], [-7.94, 5.18, 28.26], [1.65, 2.39, 7.41], [-5.88, 5.35, 7.41], [0.39, 3.87, 8.37], [-6.87, 6.45, 8.5], [1.84, 5.21, 9.26], [-5.54, 7.69, 9.26], [-5.83, 5.13, 10.07], [1.6, 2.61, 10.07], [2.91, 3.87, 10.76], [-4.36, 6.45, 11.12], [-5.44, 8.2, 11.95], [1.74, 4.71, 11.94], [1.45, 2.11, 12.83], [-5.68, 5.63, 12.83], [0.4, 3.87, 13.64], [-6.87, 6.45, 14.02], [1.86, 5.16, 14.73], [-5.56, 7.74, 14.73], [-5.82, 5.16, 15.45], [1.6, 2.58, 15.45], [2.91, 3.87, 16.16], [-4.36, 6.45, 16.54], [-5.42, 8.21, 17.35], [1.72, 4.69, 17.35], [1.45, 2.11, 18.21], [-5.68, 5.63, 18.21], [0.4, 3.87, 19.02], [-6.87, 6.45, 19.39], [1.86, 5.16, 20.11], [-5.56, 7.74, 20.11], [-5.82, 5.16, 20.82], [1.6, 2.58, 20.82], [2.91, 3.87, 21.53], [-4.36, 6.45, 21.91], [-5.42, 8.21, 22.72], [1.72, 4.69, 22.72], [1.46, 2.06, 23.67], [-5.69, 5.68, 23.67], [0.43, 3.85, 24.37], [-6.87, 6.45, 24.89], [1.87, 5.17, 25.55], [-5.57, 7.79, 25.6], [-5.81, 5.18, 26.32], [1.58, 2.57, 26.32], [2.93, 3.92, 27.04], [-4.31, 6.46, 27.17], [-5.8, 7.71, 28.26], [1.48, 4.61, 28.17], [-3.37, 2.39, 7.41], [4.16, 5.35, 7.41], [-4.63, 3.87, 8.37], [3.17, 6.45, 8.5], [-3.18, 5.21, 9.26], [-1.05, 2.53, 9.26], [4.21, 5.13, 10.07], [-3.42, 2.61, 10.07], [-2.11, 3.87, 10.76], [0.13, 1.29, 11.12], [-0.95, 3.03, 11.95], [-3.28, 4.71, 11.94], [-3.57, 2.11, 12.83], [4.36, 5.63, 12.83], [-4.62, 3.87, 13.64], [-2.38, 1.29, 14.02], [-3.16, 5.16, 14.73], [-1.07, 2.58, 14.73], [4.22, 5.16, 15.45], [-3.43, 2.58, 15.45], [-2.11, 3.87, 16.16], [0.13, 1.29, 16.54], [-0.92, 3.05, 17.35], [-3.3, 4.69, 17.35], [-3.57, 2.11, 18.21], [4.36, 5.63, 18.21], [-4.62, 3.87, 19.02], [-2.38, 1.29, 19.39], [-3.16, 5.16, 20.11], [-1.07, 2.58, 20.11], [4.22, 5.16, 20.82], [-3.43, 2.58, 20.82], [-2.11, 3.87, 21.53], [0.13, 1.29, 21.91], [-0.92, 3.05, 22.72], [-3.3, 4.69, 22.72], [-3.57, 2.11, 23.61], [4.34, 5.63, 23.58], [-4.66, 3.89, 24.37], [3.17, 6.43, 24.75], [-3.16, 5.18, 25.53], [-1.07, 2.56, 25.53], [4.23, 5.15, 26.2], [-3.44, 2.62, 26.21], [-2.12, 3.87, 26.86], [0.08, 1.28, 27.17], [-1.12, 2.96, 28.24], [-3.12, 4.78, 28.24], [-0.72, 5.15, 40.54], [-0.42, 1.92, 40.59], [0.96, 3.22, 37.95], [-2.11, 3.86, 37.92], [-0.72, 5.16, 35.25], [-0.42, 1.93, 35.25], [1.01, 3.17, 32.56], [-2.11, 3.86, 32.41], [-0.36, 4.63, 29.71], [-0.75, 1.74, 30.2], [-6.86, 6.44, 40.54], [-1.01, 8.37, 40.59], [-5.18, 4.51, 37.95], [-8.25, 5.15, 37.92], [-6.87, 6.45, 35.25], [-1.02, 8.38, 35.25], [-5.23, 4.55, 32.56], [-8.35, 5.08, 32.46], [-6.87, 6.45, 29.79], [-1.25, 7.78, 29.89], [-3.49, 2.56, 40.54], [2.36, 4.5, 40.59], [3.74, 5.8, 37.95], [0.67, 6.44, 37.92], [-3.5, 2.58, 35.25], [2.35, 4.51, 35.25], [3.68, 5.78, 32.73], [0.67, 6.44, 32.32], [-3.87, 3.11, 29.72], [2.56, 5.11, 29.9], [-4.09, 9.02, 40.54], [-3.79, 5.79, 40.59], [-2.41, 7.09, 37.95], [-5.48, 7.74, 37.92], [-4.09, 9.03, 35.25], [-3.79, 5.8, 35.25], [-2.34, 7.09, 32.73], [-5.37, 7.8, 32.46], [-4.1, 9.03, 29.6], [-3.49, 5.99, 30.21]], "relaxed_positions_A": [[-2.84, 7.56, 7.41], [-0.86, 5.35, 7.41], [-4.1, 9.03, 8.37], [-1.85, 6.45, 8.5], [-8.21, 5.21, 9.26], [-0.52, 7.69, 9.26], [-0.81, 5.13, 10.07], [-2.9, 7.77, 10.07], [-1.59, 9.03, 10.76], [0.66, 6.45, 11.12], [-0.42, 8.2, 11.95], [-8.3, 4.71, 11.94], [-3.04, 7.27, 12.83], [-0.66, 5.63, 12.83], [-4.1, 9.03, 13.64], [-1.85, 6.45, 14.02], [-8.18, 5.16, 14.73], [-0.54, 7.74, 14.73], [-0.8, 5.16, 15.45], [-2.9, 7.74, 15.45], [-7.13, 3.87, 16.16], [0.66, 6.45, 16.54], [-0.4, 8.21, 17.35], [-8.33, 4.69, 17.35], [-3.04, 7.27, 18.21], [-0.66, 5.63, 18.21], [-4.1, 9.03, 19.02], [-1.85, 6.45, 19.39], [-8.18, 5.16, 20.11], [-0.54, 7.74, 20.11], [-0.8, 5.16, 20.82], [-2.9, 7.74, 20.82], [-7.13, 3.87, 21.53], [0.66, 6.45, 21.91], [-0.4, 8.21, 22.72], [-8.33, 4.69, 22.72], [-3.03, 7.27, 23.53], [-0.63, 5.63, 23.57], [-4.1, 9.03, 24.38], [-1.85, 6.46, 24.72], [-8.19, 5.12, 25.54], [-0.55, 7.72, 25.49], [-0.8, 5.15, 26.17], [-2.93, 7.74, 26.11], [-1.66, 8.96, 27.0], [0.66, 6.45, 27.03], [-5.72, 3.1, 28.07], [-7.99, 5.24, 28.19], [1.65, 2.39, 7.41], [-5.88, 5.35, 7.41], [0.39, 3.87, 8.37], [-6.87, 6.45, 8.5], [1.84, 5.21, 9.26], [-5.54, 7.69, 9.26], [-5.83, 5.13, 10.07], [1.6, 2.61, 10.07], [2.91, 3.87, 10.76], [-4.36, 6.45, 11.12], [-5.44, 8.2, 11.95], [1.74, 4.71, 11.94], [1.45, 2.11, 12.83], [-5.68, 5.63, 12.83], [0.4, 3.87, 13.64], [-6.87, 6.45, 14.02], [1.86, 5.16, 14.73], [-5.56, 7.74, 14.73], [-5.82, 5.16, 15.45], [1.6, 2.58, 15.45], [2.91, 3.87, 16.16], [-4.36, 6.45, 16.54], [-5.42, 8.21, 17.35], [1.72, 4.69, 17.35], [1.45, 2.11, 18.21], [-5.68, 5.63, 18.21], [0.4, 3.87, 19.02], [-6.87, 6.45, 19.39], [1.86, 5.16, 20.11], [-5.56, 7.74, 20.11], [-5.82, 5.16, 20.82], [1.6, 2.58, 20.82], [2.91, 3.87, 21.53], [-4.36, 6.45, 21.91], [-5.42, 8.21, 22.72], [1.72, 4.69, 22.72], [1.45, 2.07, 23.63], [-5.68, 5.67, 23.63], [0.45, 3.85, 24.39], [-6.87, 6.45, 24.89], [1.87, 5.18, 25.49], [-5.55, 7.78, 25.54], [-5.82, 5.19, 26.26], [1.59, 2.56, 26.26], [2.98, 3.94, 27.0], [-4.3, 6.41, 27.1], [-5.75, 7.66, 28.19], [1.5, 4.65, 28.07], [-3.37, 2.39, 7.41], [4.16, 5.35, 7.41], [-4.63, 3.87, 8.37], [3.17, 6.45, 8.5], [-3.18, 5.21, 9.26], [-1.05, 2.53, 9.26], [4.21, 5.13, 10.07], [-3.42, 2.61, 10.07], [-2.11, 3.87, 10.76], [0.13, 1.29, 11.12], [-0.95, 3.03, 11.95], [-3.28, 4.71, 11.94], [-3.57, 2.11, 12.83], [4.36, 5.63, 12.83], [-4.62, 3.87, 13.64], [-2.38, 1.29, 14.02], [-3.16, 5.16, 14.73], [-1.07, 2.58, 14.73], [4.22, 5.16, 15.45], [-3.43, 2.58, 15.45], [-2.11, 3.87, 16.16], [0.13, 1.29, 16.54], [-0.92, 3.05, 17.35], [-3.3, 4.69, 17.35], [-3.57, 2.11, 18.21], [4.36, 5.63, 18.21], [-4.62, 3.87, 19.02], [-2.38, 1.29, 19.39], [-3.16, 5.16, 20.11], [-1.07, 2.58, 20.11], [4.22, 5.16, 20.82], [-3.43, 2.58, 20.82], [-2.11, 3.87, 21.53], [0.13, 1.29, 21.91], [-0.92, 3.05, 22.72], [-3.3, 4.69, 22.72], [-3.59, 2.11, 23.57], [4.35, 5.63, 23.53], [-4.67, 3.89, 24.39], [3.17, 6.44, 24.71], [-3.18, 5.18, 25.46], [-1.05, 2.56, 25.46], [4.25, 5.16, 26.11], [-3.44, 2.6, 26.16], [-2.12, 3.87, 26.81], [0.07, 1.33, 27.1], [-1.05, 3.0, 28.19], [-3.17, 4.75, 28.19], [-0.72, 5.15, 40.35], [-0.42, 1.92, 40.4], [0.96, 3.22, 37.75], [-2.11, 3.86, 37.72], [-0.72, 5.16, 35.05], [-0.43, 1.93, 35.05], [1.06, 3.2, 32.38], [-2.11, 3.87, 32.25], [-0.27, 4.6, 29.57], [-0.71, 1.79, 30.14], [-6.87, 6.44, 40.35], [-1.02, 8.37, 40.4], [-5.18, 4.51, 37.75], [-8.25, 5.15, 37.72], [-6.87, 6.45, 35.05], [-1.02, 8.38, 35.05], [-5.28, 4.53, 32.38], [-8.38, 5.11, 32.31], [-6.87, 6.45, 29.65], [-1.29, 7.78, 29.79], [-3.5, 2.56, 40.35], [2.35, 4.5, 40.4], [3.73, 5.8, 37.75], [0.67, 6.44, 37.72], [-3.5, 2.58, 35.05], [2.35, 4.51, 35.05], [3.66, 5.78, 32.61], [0.66, 6.45, 32.2], [-3.95, 3.14, 29.56], [2.62, 5.12, 29.78], [-4.09, 9.02, 40.35], [-3.79, 5.79, 40.4], [-2.41, 7.09, 37.75], [-5.48, 7.74, 37.72], [-4.09, 9.03, 35.05], [-3.8, 5.8, 35.05], [-2.33, 7.11, 32.61], [-5.36, 7.79, 32.31], [-4.1, 9.03, 29.39], [-3.52, 5.95, 30.13]], "largest_force_eV_per_A": 0.063}, "notes_on_the_results": {"warnings": ["The 4f electrons of Tm and Lu are held in the core, as for a trivalent atom."]}, "run_times": ["structure search with the learned potential PET-MAD and D3 (184 atoms): 446 s on 16 vCPUs (AMD EPYC).", "r²SCAN+rVV10 potentials and edges of a bulk crystal in our DFT code (12 atoms): 5 s on 16 vCPUs (AMD EPYC).", "HSE06 band edges of a bulk crystal in our DFT code (12 atoms): 39 s on 16 vCPUs (AMD EPYC).", "r²SCAN+rVV10 relaxation of a slab in our DFT code, 2 runs (144 to 184 atoms): 312 to 3,186 s each on 16 vCPUs (AMD EPYC).", "r²SCAN+rVV10 single point of a slab in our DFT code (184 atoms): 941 s on 60 vCPUs (AMD EPYC).", "r²SCAN+rVV10 single point of a slab in our DFT code (144 atoms): 794 s on 16 vCPUs (AMD EPYC).", "r²SCAN+rVV10 relaxation of a slab in our DFT code (40 atoms): 47 s on 16 vCPUs (AMD EPYC).", "r²SCAN+rVV10 single point of a slab in our DFT code (40 atoms): 64 s on 16 vCPUs (AMD EPYC)."]}